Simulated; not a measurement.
{"formula": "AlCr3VSe8", "space_group": "R3m", "property": "phonon spectrum", "method": {"name": "harmonic phonons by finite displacements in r²SCAN", "program": "Our DFT code for the forces and phonopy 4.13 for the interpolation, with our own scripts for the force constants and sums", "known_error": "In our tests of r²SCAN, 11 of 136 crystals with a measured structure had an imaginary mode, and in 7 crystals whose lowest mode was at 20i to 73i cm⁻¹, VASP's lay within 9 cm⁻¹ of it."}, "notes": ["The force constants are from frozen waves at 4 distinct wavevectors, on a superlattice that is at least 14 Å across.", "The electrons are smeared by 0.15 eV, which weakens any anomaly that comes from the Fermi surface.", "The zone's boundary is listed only where a wave doubles the cell.", "The k-points can move a metal's low modes far: in our tests a denser mesh raised one by half in one metal, and made a large imaginary one real in another.", "The dispersion's lines are in the reciprocal axes of the conventional cell, and run from Γ up to the wave that doubles the primitive cell. A point with * is interpolated, which is least sure for the lowest branches, and can make a real mode imaginary.", "A negative frequency is an imaginary one.", "Wavevectors q are in the reciprocal axes of the conventional cell.", "The remaining notes are on the crystal's structure and ground state.", "Without a U, r²SCAN can turn an insulating sulfide or selenide with moments into a metal, as r²SCAN did GaV₄S₈ in our tests, though most such metals had no gap in HSE06 either.", "r²SCAN can give a metal moments that are too large, or that the real one lacks, and can choose the wrong order."], "caution": "Some of these results are doubtful; see the notes after them.", "structure": {"cell": {"a": 7.368, "c": 17.873}, "sites": [["Al", "3a", 0, 0, 0], ["Cr", "9b", 0.1578, 0.8422, 0.4587], ["V", "3a", 0, 0, 0.6047], ["Se", "3a", 0, 0, 0.3781], ["Se", "3a", 0, 0, 0.8659], ["Se", "9b", 0.1534, 0.8466, 0.7079], ["Se", "9b", 0.1687, 0.8313, 0.2037]], "relaxed_in": "r²SCAN", "starting_structure": "a guess, made by putting other elements into another crystal's structure, and relaxing or resizing it with learned potentials"}, "values": {"has_imaginary_modes": true, "most_imaginary_frequency_cm-1": -331, "most_imaginary_at": "q = (0, 1/2, 1)", "highest_frequency_cm-1": 346, "optical_frequencies_at_gamma_cm-1": [-227, -227, 76, 76, 92, 111, 111, 117, 136, 136, 138, 138, 138, 139, 146, 146, 165, 165, 176, 183, 190, 190, 215, 225, 228, 228, 230, 239, 239, 273, 273, 286, 290, 336, 336, 341], "frequencies_at_zone_boundary_cm-1": {"q = (0, 1/2, 1)": [-331, -233, 62, 67, 78, 79, 92, 95, 108, 114, 119, 129, 135, 139, 140, 145, 146, 149, 157, 162, 163, 166, 176, 182, 185, 201, 215, 226, 231, 239, 240, 251, 259, 267, 272, 279, 334, 334, 345], "q = (1/2, 0, 1/2)": [-314, -204, 47, 50, 70, 76, 82, 102, 113, 116, 118, 124, 126, 143, 144, 147, 147, 156, 156, 160, 162, 167, 178, 181, 187, 204, 216, 225, 233, 237, 240, 254, 259, 268, 280, 281, 334, 337, 340], "q = (0, 0, 3/2)": [-285, -285, 47, 47, 84, 92, 92, 94, 101, 101, 116, 127, 127, 137, 145, 148, 148, 152, 152, 156, 156, 162, 179, 179, 187, 201, 221, 229, 229, 238, 238, 238, 268, 268, 280, 289, 337, 337, 346]}, "dispersion_cm-1": {"(ζ, 0, 0)": {"ζ = 0": [-227, -227, 0, 0, 0, 76, 76, 91, 111, 111, 117, 136, 136, 138, 138, 138, 139, 146, 146, 165, 165, 176, 183, 190, 190, 215, 225, 228, 228, 230, 239, 239, 273, 273, 286, 290, 336, 336, 341], "ζ = 3/4*": [-300, -248, 43, 56, 77, 84, 87, 92, 104, 113, 123, 126, 128, 138, 139, 146, 149, 150, 155, 158, 161, 165, 180, 180, 186, 204, 224, 225, 228, 236, 239, 245, 264, 269, 281, 283, 335, 337, 343], "ζ = 3/2": [-331, -233, 62, 67, 78, 79, 92, 95, 108, 114, 119, 129, 135, 139, 140, 145, 146, 149, 157, 162, 163, 166, 176, 182, 185, 201, 215, 226, 231, 239, 240, 251, 259, 267, 272, 279, 334, 334, 345]}, "(ζ, ζ, 0)": {"ζ = 0": [-227, -227, 0, 0, 0, 76, 76, 91, 111, 111, 117, 136, 136, 138, 138, 138, 139, 146, 146, 165, 165, 176, 183, 190, 190, 215, 225, 228, 228, 230, 239, 239, 273, 273, 286, 290, 336, 336, 341], "ζ = 1/3*": [-283, -273, 56, 68, 80, 83, 87, 90, 106, 117, 117, 125, 130, 142, 144, 145, 150, 153, 157, 161, 163, 165, 177, 183, 186, 202, 213, 230, 232, 234, 241, 253, 262, 268, 270, 279, 335, 335, 342], "ζ = 1/2": [-331, -233, 62, 67, 78, 79, 92, 95, 108, 114, 119, 129, 135, 139, 140, 145, 146, 149, 157, 162, 163, 166, 176, 182, 185, 201, 215, 226, 231, 239, 240, 251, 259, 267, 272, 279, 334, 334, 345]}, "(0, 0, ζ)": {"ζ = 0": [-227, -227, 0, 0, 0, 76, 76, 91, 111, 111, 117, 136, 136, 138, 138, 138, 139, 146, 146, 165, 165, 176, 183, 190, 190, 215, 225, 228, 228, 230, 239, 239, 273, 273, 286, 290, 336, 336, 341], "ζ = 3/4*": [-257, -257, 28, 28, 55, 87, 87, 88, 104, 104, 124, 133, 133, 137, 140, 140, 141, 150, 150, 161, 161, 167, 184, 184, 185, 211, 223, 228, 228, 233, 239, 239, 271, 271, 285, 288, 336, 336, 344], "ζ = 3/2": [-285, -285, 47, 47, 84, 92, 92, 94, 101, 101, 116, 127, 127, 137, 145, 148, 148, 152, 152, 156, 156, 162, 179, 179, 187, 201, 221, 229, 229, 238, 238, 238, 268, 268, 280, 289, 337, 337, 346]}}, "density_of_states": {"bin_width_cm-1": 20, "percent_of_modes": [0, 1, 3, 5, 7, 7, 8, 15, 8, 6, 4, 10, 4, 8, 2, 0, 5, 2], "percent_imaginary": 5.1}, "mean_frequency_cm-1": null, "zero_point_energy_meV_per_atom": null, "vibrational_entropy_J_per_K_mol_atoms": null, "isochoric_heat_capacity_J_per_K_mol_atoms": null}, "ground_state": {"method": "r²SCAN", "program": "our DFT code", "energy_above_hull_meV_per_atom": 18, "magnetic_order": "ferromagnetic"}, "notes_on_the_results": {"notes": ["The imaginary modes weren't calculated again with more k-points, although too few can make one where the bands are steep.", "There are imaginary modes at 4 of the 4 wavevectors that were calculated. The lowest calculated mode is 331i cm⁻¹ at q = (0, 1/2, 1). It has 84% of its kinetic energy on V and 12% on Se, and moves the atoms mostly perpendicular to c. V moves furthest. So in r²SCAN the crystal would distort at 0 K, but that functional can invent such a mode in a magnetic metal. In our test it gave a stable ferromagnet (hcp Co) a mode of about 250i cm⁻¹ in two codes, where PBEsol has a real one at 266 cm⁻¹.", "The sums over the modes don't count as values, since they need every mode to be real. With every imaginary mode, which is 5.1% of all, taken as a real one of the same size, the sums over the zone give a mean frequency of 184 cm⁻¹, a zero-point energy of 34.3 meV per atom, and at 298 K an entropy of 31.5 and a heat capacity of 23.1 J/(K·mol of atoms). The lowest gap in the spectrum runs from 190 to 199 cm⁻¹.", "The forces are those of its calculated ferromagnetic order at 0 K.", "The remaining notes are on the crystal's structure and ground state.", "The gap depends on the magnetic order: on the k-points of the final runs in r²SCAN, an order with opposed spins at +5.9 meV per Cr or V atom has a gap of about 0.5 eV, where the given order has none.", "The V ions lie on a symmetry axis and, by a rough count from the net moment, may have their d level partly filled, and no run started from a Jahn–Teller distortion that alternates from ion to ion. So r²SCAN could have missed a gap that needs such a distortion, or an order of the orbitals or charges.", "The ground state's Fermi level lies about 0.2 eV above a gap of about 0.3 eV, with 1 electron between them for every 13 atoms."]}, "run_times": {"this_property": ["Our DFT code, r²SCAN single point, 77 runs (spin-polarised): from 32 s (13 atoms, 6×6×6 k-mesh) to 10 min (26 atoms, 108 k-points) on 16 vCPUs, summing to 5.2 h.", "phonopy, phonon spectrum and thermal properties from given force constants (13 atoms): 2 s on 4 vCPUs (AMD EPYC).", "phonopy, phonon density of states from given force constants (13 atoms): 2 s on 4 vCPUs (AMD EPYC).", "phonopy, phonon dispersion from given force constants (13 atoms): 1 s on 4 vCPUs (AMD EPYC).", "Together these used 82 vCPU-hours."]}}